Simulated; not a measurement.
{"reaction": "MoOF4 + AlI3 → MoOF3I + AlFI2", "what": "Exchange of ligands in the gas: F on Mo changes places with I on the Al of AlI3.", "about": "One reaction of two uncharged molecules in the gas. The first is a precursor for atomic layer or chemical vapour deposition, a fragment of one or the product of its earlier exchanges, and the other a co-reactant, etchant, by-product or radical that it may meet. Such reactions run where doses overlap, and are only analogues of those on a surface. The reaction was listed by rule, so the same pair may react faster in another way, and its molecules may never have been made. Each is taken as a monomer, though some, such as BH3 and many of Al's, dimerise. Formulas show which atoms are joined, and no multiple bonds.", "method": {"program": "PySCF 2.15.1, in Gaussian basis sets with density fitting. Elements beyond Kr have scalar-relativistic core potentials, and lighter ones no relativity.", "search": "The learned potential OrbMol-v2 searched each molecule's shapes, conformers and spins. It sought the path from random guesses with the bonds half made, and by drawing the free molecules together, and followed each saddle down on both sides. Isomers of one complex are taken to interconvert freely.", "structures": "The lowest few forms of each molecule and the lowest path's saddles were relaxed in ωB97X-D3(BJ), in def2-TZVP with def2-SVP on C and H. So were that path's intermediates, and the reactants' complex and the deepest one where the potential binds them by over 34 kJ/mol, in one whole spin. That functional also gave the harmonic vibrations (by finite differences), the dipoles, the Mayer bond orders and the Hirshfeld charges, whose free atoms are spherical, spin-restricted Hartree–Fock ones. A structure that is marked as repeated is ωB97X-V's instead, as are its vibrations.", "energies": "Single points on those structures in def2-TZVPD, with no counterpoise correction. ωB97M-V is the main method, and each molecule has the spin that is lowest in it. Open shells are unrestricted, and so is a singlet saddle, pair's complex or molecule with a partly filled d shell, where ωB97X-D3(BJ) finds that lower. Those states were tested for stability only in that functional, from which the others start. The d⁰ molecules of Cr, Ru and Os were tested too, unless a doubt says otherwise, but are taken as open shells only where all four functionals prefer that by 8 kJ/mol or more, since exact exchange favours it. Other singlet molecules are restricted and untested. r²SCAN has no exact exchange, and usually puts barriers too low. Spin–orbit coupling is left out, but for the levels of free O, OH and halogen atoms, which are from separate first-order PBE0 runs in our DFT code.", "CCSD(T)": "On restricted Hartree–Fock orbitals with a frozen core, in def2-TZVPP, plus MP2's change on going to def2-QZVPP. It isn't extrapolated to a complete basis. Transition metals' outer s and p shells, and the d shells of Ga to Br and In to I, are correlated in these valence bases with no counterpoise correction, which overbinds their saddles and complexes (by up to 26 kJ/mol, or 39%, in a few tests in MP2).", "thermal_terms": "Ideal gases at 1 bar, of rigid rotors with unscaled harmonic vibrations, each in one conformer. The entropy of modes under about 100 cm⁻¹ is damped by Grimme's formula. All the methods share these terms.", "rates": "Transition-state theory from the free reactants over each saddle, with Eckart's tunnelling. That is in series with their meeting, as hard spheres 5 Å across, and with the products' parting, by detailed balance with such a meeting (or for a single product, with its falling apart at kT/h). They're forward rates, in the limit of high pressure, with any complex in a steady state. An error of 10 kJ/mol changes one eightfold at 300 °C. The shared entropies' error can be tenfold too, and isn't in the spread."}, "known_errors": ["Against measurements on small molecules, ωB97M-V missed three of our five marks. Its reaction enthalpies are off by 7 kJ/mol on average (8%) in 27 cases with no transition metal, which passed, and by 20 (24%) in 14 with one, which missed. Its 16 rates of abstraction are off threefold on average, which passed. Its 12 other rates are off twentyfold, and their changes between like cases by 106%, which missed. The worst are its only two of transition metals: Ti(NMe2)4 with NH3 is ten million times too slow, for no known reason, and Fe(CO)4 with H2, which changes spin, 20,000 times too fast. Its 20 activation energies are off by 7 kJ/mol (42%), which missed. In that order CCSD(T), which lacks that Ti case, is off by 6%, 16%, elevenfold, eightfold and 21%. Four more cases have no calculated rate. Nearly all the rates are of silanes and germanes, and none is of Mo, W, Ru, Rh or Ir, nor of an exchange between centres, a silylation, an addition to an oxo or a transfer of O.", "In 47 random cases with a rate, most of them small, a separate search from other random starts gave one over ten times higher in 1 (2%), by 300,000 times, and over ten times lower in 2.", "DFT refines only the potential's lowest saddle for a stage, unless that fails. "], "molecules": {"MoOF4": {"spin": "singlet", "reacting_bonds": ["Mo–F 1.84 Å, order 0.90"], "charges_e": ["Mo +1.13"], "dipole_D": 0.24, "symmetry_number": 4}, "AlI3": {"spin": "singlet", "reacting_bonds": ["Al–I 2.43 Å, order 1.29"], "charges_e": ["Al +0.35"], "dipole_D": 0.01, "symmetry_number": 6}, "MoOF3I": {"spin": "singlet", "reacting_bonds": ["Mo–I 2.60 Å, order 1.21"], "charges_e": ["Mo +0.98"], "dipole_D": 1.1, "symmetry_number": 1}, "AlFI2": {"spin": "singlet", "reacting_bonds": ["Al–F 1.64 Å, order 1.14"], "charges_e": ["Al +0.50"], "dipole_D": 0.93, "symmetry_number": 2}}, "reaction_enthalpy_at_298_K_kJ_mol": {"ωB97M-V": -5.4, "PW6B95-D3(BJ)": -13.7, "PBE0-D3(BJ)": -7.0, "r²SCAN-D4": -9.8, "CCSD(T)": -17.8, "range": "12.4 kJ/mol, 115% of their mean size", "signs": "agree"}, "of_which_zero_point_kJ_mol": -0.6, "reaction_entropy_at_298_K_J_mol_K": 25.3, "ωB97M-V_reaction_free_energy_at_1_bar_kJ_mol": {"100 °C": -15.1, "200 °C": -18.0, "300 °C": -21.0, "400 °C": -24.0}, "paths": [{"whole_spin": "singlet", "tries": 64, "path": "The lowest found. A lower one may exist.", "stages": [{"no_barrier": "On the potential the free products can fall together into the reactants' complex with no barrier. ωB97X-D3(BJ) single points at 17 places on that approach, from +1 to -99 kJ/mol over those molecules in their lowest spins, show none over 4 kJ/mol, though one between two of them wouldn't show, and that functional and basis tend to bind more than ωB97M-V does."}], "lowest_complexes_found": [{"what": "an intermediate with both the old and the new bonds, off the path that was found", "enthalpy_over_the_free_reactants_at_298_K_kJ_mol": {"ωB97M-V": -85.0, "PW6B95-D3(BJ)": -86.1, "PBE0-D3(BJ)": -78.5, "r²SCAN-D4": -79.4, "range": "7.6 kJ/mol, 9% of their mean size", "signs": "agree"}, "entropy_at_298_K_J_mol_K": -167.8, "parting": ["Mo–F 2.06 Å, order 0.39", "Al–I 2.56 Å, order 0.76"], "forming": ["Mo–I 3.00 Å, order 0.61", "Al–F 1.82 Å, order 0.56"], "charge_on_the_first_reactants_atoms_e": 0.1}]}], "rates": {"no_saddle": "The methods enter only by the reaction's free energy, so their agreement says nothing of the rate's error.", "°C": [100, 200, 300, 400], "log10_rate_constant_cm3_per_molecule_and_s": {"hard spheres": [-9.7, -9.7, -9.6, -9.6]}, "ωB97M-V_log10_chance_per_collision": [0.0, 0.0, 0.0, 0.0], "ωB97M-V_limited_at_300_°C_by": "the reactants' meeting, so this is only a ceiling, and the need to line up can make the real rate far lower"}, "run_times": ["search over shapes, conformers and spins, with the learned potential OrbMol-v2, 4 runs (4 to 6 atoms): 13 to 22 s each on 4 vCPUs (AMD EPYC).", "ωB97X-D3(BJ) relaxations and vibrations, and single points in four functionals, in PySCF, 4 runs (4 to 6 atoms): 112 to 306 s each on 8 vCPUs (AMD EPYC).", "search for a reaction's path, with the learned potential OrbMol-v2 (10 atoms): 195 s on 16 vCPUs (AMD EPYC).", "ωB97X-D3(BJ) single points along a path, in PySCF (10 atoms): 674 s on 16 vCPUs (AMD EPYC).", "ωB97X-D3(BJ) relaxation of a complex, its vibrations, and single points in four functionals, in PySCF, 2 runs (10 atoms): 1,598 to 1,861 s each on 16 vCPUs (AMD EPYC).", "ωB97X-V relaxation of a complex, its vibrations, and single points in four functionals, in PySCF (10 atoms): 2,034 s on 32 vCPUs (AMD EPYC).", "CCSD(T) in a triple-zeta basis, and MP2 in that and a quadruple-zeta one, in PySCF, 3 runs (4 to 6 atoms): 117 to 485 s each on 8 vCPUs (AMD EPYC).", "CCSD(T) in a triple-zeta basis, and MP2 in that and a quadruple-zeta one, in PySCF (6 atoms): 723 s on 16 vCPUs (AMD EPYC)."]}